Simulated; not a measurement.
{"formula": "UScPo3", "space_group": "Cmcm", "property": "orbital make-up of the electronic states", "method": {"name": "r²SCAN+rVV10, with Löwdin's projections of the states", "program": "our DFT code", "known_error": "In our tests on 61 crystals, our DFT code and VASP agreed within 0.05 eV on a centre and 1 point on a share nine times in ten, but another choice of orbitals often changes a share by 10 to 60% of itself, and typically moves a centre by 0.1 eV, or by 0.3 for an early metal's d and 0.7 for a metal's p."}, "notes": ["Our DFT code projects the states on free atoms' orbitals, made orthogonal by Löwdin's method, and our own script averages over energy, so counts and shares are approximate.", "A shell's centre is the mean energy of the middle 80% of its filled states, over all its element's atoms, and its marks are the means around their 10% and 90% points. Its count includes its share of the bonds, so a formally empty shell has one too.", "Energies are from the Fermi level, and states are counted down to −12 eV, or −17 for U 6d, Sc 3d and Po 6p. A shell may have gaps between its marks, so its centre is a mean and needn't be a level. Weight in a distant band can pull a mark far out, and the centre too.", "In reality the 5f states of U are much changed by spin–orbit coupling and by correlation, which are left out, so their figures are only a rough guide.", "Densities of states are of both spins, and are converged to about 5%, except beside narrow peaks and in dips. Those at the Fermi level are averaged over about 0.1 eV, so beside a steep edge they take in its tail.", "The rest of the states lies in shells that aren't named, such as most elements' outer s, or in no orbital, as between the atoms. Most metals' empty p shells aren't projected on, so their neighbours' counts and shares take in part of that weight.", "The d shells of U and Sc are wide enough to take in part of the neighbours' states, so their weight in the filled states and at the Fermi level can be too high.", "These states are calculated without spin–orbit coupling, which would split Po 6p.", "The remaining notes are on the crystal's structure and ground state.", "Nearly all the compounds of Po from which the hull is built are copies of like elements' compounds, so a missing competing phase is likelier than usual.", "A partly filled 5f shell has several states in r²SCAN, and a calculation can end in one that is up to 0.1 eV per atom above the lowest, with another gap and another ranking of the magnetic orders. In our tests, r²SCAN's volumes for metals with moments on uranium ran from 4% too small to 7% too large.", "DFT can miss strong correlation in the 5f bands of uranium, so the real states at the Fermi level may be quite different.", "r²SCAN+rVV10 can give a metal moments that are too large, or that the real one lacks, and can choose the wrong order."], "caution": "The crystal's structure or ground state is in some doubt; see the notes after the results.", "structure": {"cell": {"a": 4.294, "b": 14.075, "c": 10.761}, "sites": [["U", "4c", 0, 0.2496, 0.25], ["Sc", "4a", 0, 0, 0], ["Po", "4c", 0, 0.9216, 0.25], ["Po", "8f", 0, 0.3559, 0.5559]], "relaxed_in": "r²SCAN+rVV10", "starting_structure": "a guess, made by putting other elements into another crystal's structure, with its cell estimated from like compounds, by learned potentials and a fit to DFT's volumes"}, "values": {"filled_shells": {"U 6d": {"electrons_per_atom": 2.1, "centre_eV": -3.45, "lower_mark_eV": -11.0, "upper_mark_eV": -1.3}, "U 5f": {"electrons_per_atom": 3.2, "centre_eV": -0.55, "lower_mark_eV": -1.6, "upper_mark_eV": -0.3}, "Sc 3d": {"electrons_per_atom": 1.7, "centre_eV": -2.68, "lower_mark_eV": -6.8, "upper_mark_eV": -1.1}, "Po 6p": {"electrons_per_atom": 4.5, "centre_eV": -2.92, "lower_mark_eV": -4.6, "upper_mark_eV": -1.4}}, "states_at_the_fermi_level_per_eV_per_atom": 0.098, "mean_states_per_eV_per_atom_in_ranges_from_the_fermi_level": {"−1.5 to 0 eV": 0.66, "−0.3 to 0 eV": 0.25, "0 to 0.3 eV": 0.09, "0 to 1.5 eV": 1.14}, "shares_at_the_fermi_level_percent": {"U 5f": 48, "Sc 3d": 23, "Po 6p": 13, "U 6d": 13, "the rest": 2}, "states_at_the_fermi_level_per_eV_per_atom_of_its_element": {"U 6d": 0.064, "U 5f": 0.24, "Sc 3d": 0.11, "Po 6p": 0.022}}, "ground_state": {"method": "r²SCAN+rVV10", "program": "our DFT code", "energy_above_hull_meV_per_atom": 0, "magnetic_order": "ferromagnetic", "kind_of_order_is_decided_in_this_method": false}, "notes_on_the_results": {"notes": ["Within 1.5 eV of the Fermi level the density of states, per eV and atom and averaged over about 0.1 eV, is highest (2.77) at +1.15 eV. Within 1.5 eV of the Fermi level it is lowest (0.081) at +0.10 eV.", "The remaining notes are on the crystal's structure and ground state.", "Two compounds that might be among its lowest competing phases, U₁₁Po₂₀ (structure by analogy, space group P4, with 31 atoms in its primitive cell) and U₈ScPo₁₇ (structure by analogy, space group C2/m, with 26 atoms in its primitive cell), went uncalculated, so the energy above the hull may be too low.", "The ground state's moments on uranium are the spins alone, without the orbital moments that spin–orbit coupling brings. The real moments on uranium, and their order, may be quite different, and in many such metals they vanish.", "The magnetic order is undecided, since the lowest states are too close to rank with confidence.", "Spin–orbit coupling takes the ground state's density of states at the Fermi level from 0.10 to 0.16 per eV per atom."]}, "run_times": {"this_property": ["Our DFT code, r²SCAN+rVV10 single point with density of states (10 atoms, 324 k-points, 1,536-point k-mesh for the density of states, spin-polarised): 3.0 min on 16 vCPUs (Intel Xeon)."]}}